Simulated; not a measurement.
{"series": "On chlorides, heavier halides and chlorinated surfaces, a metal atom takes 2 CH₃CN", "what_changes": "the surface", "about": "These values are gathered from the members' own records, and the series may have further members that aren't given here. A pair of members is compared in the methods that have both. The methods disagree on it if two put it in opposite orders, each by more than any stated margin, and it's otherwise too close to tell if one is within that margin. Signs are counted likewise. A percentage is null where the mean size is within the margin. Agreement between methods doesn't show that they're right.", "quantities": [{"quantity": "the energy to take up the last ligand, in eV"}, {"quantity": "the energy for the atom to leave with its ligands, in eV", "methods_and_checks": ["A model of a step in thermal atomic layer etching. Materials and reagents are varied systematically, so this pair needn't be a known or workable etch. Each value is the energy of its equation's right side less the left, so a large positive one is a very unfavourable step. What isn't in square brackets is a gas. Each gas is the one written molecule, though some would condense or form dimers, as those of Al and Ga do strongly. Plane-wave PAW DFT, with no zero-point terms. Learned potentials proposed the structures, r²SCAN+rVV10 converged them, and any other method is a single point on those. RPBE has no dispersion term, so can put a state that dispersion binds, as it does a large adsorbed molecule, far too high. This sort of step hasn't been checked against measurements on surfaces. With two or more ligands on the atom, one search alone can miss a far lower form. "], "members": [{"member": "CoCl₂(10-14)", "note": "[Co with 2 CH₃CN] → [vacancy] + CoCl₂(CH₃CN)₂. With 2 CH₃CN, a form with a ligand on a neighbouring atom may lie lower. With 2 CH₃CN, 1 of the surface's own Cl has gone to a new site, and that state's energy includes this, on which the methods can differ much. HSE06-D3(BJ) is less sure here.", "r²SCAN+rVV10": 2.37, "HSE06-D3(BJ)": 2.58, "rev-vdW-DF2": 1.66, "RPBE": -0.22, "ωB97M-V": 2.89}, {"member": "CoCl₂(10-14) with one added CoCl₂ unit", "note": "[Co with 2 CH₃CN] → [vacancy] + CoCl₂(CH₃CN)₂. It starts from a rebuilt surface, 0.15 eV below the prepared one in r²SCAN+rVV10, in which the Co atom has moved 2.9 Å and has 4 Cl as neighbours. With 2 CH₃CN, a form with a ligand on a neighbouring atom may lie lower. With 2 CH₃CN, the Co atom has moved 4.0 Å from its place in the rebuilt surface. HSE06-D3(BJ) and rev-vdW-DF2 are less sure here.", "r²SCAN+rVV10": 1.85, "HSE06-D3(BJ)": 1.97, "rev-vdW-DF2": 1.51, "RPBE": -0.14, "ωB97M-V": 2.21}, {"member": "CuCl(110)", "note": "One of its states wasn't found as a sound minimum, though it may have one."}, {"member": "CuCl₂(001)", "note": "[Cu with 2 CH₃CN] → [vacancy] + CuCl₂(CH₃CN)₂. With 2 CH₃CN, the Cu atom has moved 2.4 Å from its site, and is already partly removed. By a learned potential, the surface with 2 CH₃CN on its Cu atom is metastable by about 0.3 eV. HSE06-D3(BJ), RPBE and rev-vdW-DF2 are less sure here. Its own record lists a doubt.", "r²SCAN+rVV10": 2.57, "HSE06-D3(BJ)": 2.64, "rev-vdW-DF2": 2.57, "RPBE": 0.17}, {"member": "FeCl₂(10-14)", "note": "[Fe with 2 CH₃CN] → [vacancy] + FeCl₂(CH₃CN)₂. With 2 CH₃CN, a form with a ligand on a neighbouring atom may lie lower. With 2 CH₃CN, 1 of the surface's own Cl has gone to a new site, and that state's energy includes this, on which the methods can differ much. HSE06-D3(BJ), RPBE and rev-vdW-DF2 are less sure here. Its own record lists a doubt.", "r²SCAN+rVV10": 2.03, "HSE06-D3(BJ)": 3.25, "rev-vdW-DF2": 0.99}, {"member": "MgCl₂(10-14)", "note": "[Mg with 2 CH₃CN] → [vacancy] + MgCl₂(CH₃CN)₂. With 2 CH₃CN, 1 of the surface's own Cl has gone to a new site, and that state's energy includes this, on which the methods can differ much.", "r²SCAN+rVV10": 2.96, "HSE06-D3(BJ)": 3.06, "rev-vdW-DF2": 2.64, "RPBE": 0.89, "ωB97M-V": 3.08}, {"member": "MnCl₂(10-14)", "note": "[Mn with 2 CH₃CN] → [vacancy] + MnCl₂(CH₃CN)₂. With 2 CH₃CN, 1 of the surface's own Cl has gone to a new site, and that state's energy includes this, on which the methods can differ much.", "r²SCAN+rVV10": 2.68, "HSE06-D3(BJ)": 2.88, "rev-vdW-DF2": 2.16, "RPBE": 0.31, "ωB97M-V": 2.99}, {"member": "NiCl₂(10-14)", "note": "[Ni with 2 CH₃CN] → [vacancy] + NiCl₂(CH₃CN)₂. With 2 CH₃CN, 1 of the surface's own Cl has gone to a new site, and that state's energy includes this, on which the methods can differ much. In r²SCAN+rVV10 another spin of NiCl₂(CH₃CN)₂ lies within 0.3 eV, which the other methods didn't calculate and may prefer.", "r²SCAN+rVV10": 3.14, "HSE06-D3(BJ)": 2.98, "rev-vdW-DF2": 2.66, "RPBE": 0.56, "ωB97M-V": 3.32}, {"member": "chlorinated monoclinic HfO₂(-111), with 9.2 Cl per nm²", "note": "[Hf with 2 CH₃CN] → [vacancy] + HfCl₄(CH₃CN)₂. It starts from a rebuilt surface, 0.76 eV below the prepared one in r²SCAN+rVV10, in which the Hf atom has already come out onto the surface, 3.2 Å from its site, and has 5 Cl and 1 O as neighbours. Some O and Cl have also changed sites. With 2 CH₃CN, 1 of the surface's own O has changed site. That state's energy includes this, on which the methods can differ much. With 2 CH₃CN, the Hf atom has moved 3.3 Å from its place in the rebuilt surface. Around the vacancy, 1 of the surface's own O has changed site. That state's energy includes this, on which the methods can differ much. By a learned potential, the surface with 2 CH₃CN on its Hf atom is metastable by about 0.3 eV. Its own record lists a doubt.", "r²SCAN+rVV10": 2.22, "HSE06-D3(BJ)": 2.55, "rev-vdW-DF2": 1.75, "ωB97M-V": 2.48}, {"member": "α-PdCl₂(110)", "note": "[Pd with 2 CH₃CN] → [vacancy] + PdCl₂(CH₃CN)₂. By a learned potential, the surface with 2 CH₃CN on its Pd atom is metastable by about 0.2 eV. In r²SCAN+rVV10 the vacancy can heal by 1.3 eV.", "r²SCAN+rVV10": 3.2, "HSE06-D3(BJ)": 3.39, "rev-vdW-DF2": 2.63, "RPBE": 0.11}, {"member": "δ-ZnCl₂(100)", "note": "[Zn with 2 CH₃CN] → [vacancy] + ZnCl₂(CH₃CN)₂. With 2 CH₃CN, 1 of the surface's own Cl has gone to a new site, and that state's energy includes this, on which the methods can differ much. In r²SCAN+rVV10 the vacancy can heal by 0.8 eV.", "r²SCAN+rVV10": 2.35, "HSE06-D3(BJ)": 2.37, "rev-vdW-DF2": 2.06, "RPBE": 0.17, "ωB97M-V": 2.44}]}, {"quantity": "the energy of the whole removal from this site, in eV", "methods_and_checks": ["A model of a step in thermal atomic layer etching. Materials and reagents are varied systematically, so this pair needn't be a known or workable etch. Each value is the energy of its equation's right side less the left, so a large positive one is a very unfavourable step. What isn't in square brackets is a gas. Each gas is the one written molecule, though some would condense or form dimers, as those of Al and Ga do strongly. Plane-wave PAW DFT, with no zero-point terms. Learned potentials proposed the structures, r²SCAN+rVV10 converged them, and any other method is a single point on those. RPBE has no dispersion term, so can put a state that dispersion binds, as it does a large adsorbed molecule, far too high. This sort of step hasn't been checked against measurements on surfaces. With two or more ligands on the atom, one search alone can miss a far lower form. "], "members": [{"member": "CoCl₂(10-14)", "note": "[surface] + 2 CH₃CN → [vacancy] + CoCl₂(CH₃CN)₂. HSE06-D3(BJ) is less sure here.", "r²SCAN+rVV10": 0.88, "HSE06-D3(BJ)": 1.27, "rev-vdW-DF2": 0.34, "RPBE": -0.42, "ωB97M-V": 1.51}, {"member": "CoCl₂(10-14) with one added CoCl₂ unit", "note": "[surface] + 2 CH₃CN → [vacancy] + CoCl₂(CH₃CN)₂. It starts from a rebuilt surface, 0.15 eV below the prepared one in r²SCAN+rVV10, in which the Co atom has moved 2.9 Å and has 4 Cl as neighbours. HSE06-D3(BJ) and rev-vdW-DF2 are less sure here.", "r²SCAN+rVV10": -0.41, "HSE06-D3(BJ)": -0.37, "rev-vdW-DF2": -0.34, "RPBE": -0.92, "ωB97M-V": -0.26}, {"member": "CuCl(110)", "note": "One of its states wasn't found as a sound minimum, though it may have one."}, {"member": "CuCl₂(001)", "note": "[surface] + 2 CH₃CN → [vacancy] + CuCl₂(CH₃CN)₂. HSE06-D3(BJ), RPBE and rev-vdW-DF2 are less sure here. Its own record lists a doubt.", "r²SCAN+rVV10": 2.11, "HSE06-D3(BJ)": 2.31, "rev-vdW-DF2": 1.71, "RPBE": 0.66}, {"member": "FeCl₂(10-14)", "note": "[surface] + 2 CH₃CN → [vacancy] + FeCl₂(CH₃CN)₂. HSE06-D3(BJ), RPBE and rev-vdW-DF2 are less sure here. Its own record lists a doubt.", "r²SCAN+rVV10": 0.46, "HSE06-D3(BJ)": 1.86, "rev-vdW-DF2": -0.27, "RPBE": -1.07}, {"member": "MgCl₂(10-14)", "note": "[surface] + 2 CH₃CN → [vacancy] + MgCl₂(CH₃CN)₂.", "r²SCAN+rVV10": 1.4, "HSE06-D3(BJ)": 1.57, "rev-vdW-DF2": 1.28, "RPBE": 0.53, "ωB97M-V": 1.52}, {"member": "MnCl₂(10-14)", "note": "[surface] + 2 CH₃CN → [vacancy] + MnCl₂(CH₃CN)₂.", "r²SCAN+rVV10": 1.19, "HSE06-D3(BJ)": 1.5, "rev-vdW-DF2": 0.86, "RPBE": 0.04, "ωB97M-V": 1.54}, {"member": "NiCl₂(10-14)", "note": "[surface] + 2 CH₃CN → [vacancy] + NiCl₂(CH₃CN)₂. In r²SCAN+rVV10 another spin of NiCl₂(CH₃CN)₂ lies within 0.3 eV, which the other methods didn't calculate and may prefer.", "r²SCAN+rVV10": 1.64, "HSE06-D3(BJ)": 1.66, "rev-vdW-DF2": 1.43, "RPBE": 0.5, "ωB97M-V": 1.89}, {"member": "chlorinated monoclinic HfO₂(-111), with 9.2 Cl per nm²", "note": "[surface] + 2 CH₃CN → [vacancy] + HfCl₄(CH₃CN)₂. It starts from a rebuilt surface, 0.76 eV below the prepared one in r²SCAN+rVV10, in which the Hf atom has already come out onto the surface, 3.2 Å from its site, and has 5 Cl and 1 O as neighbours. Some O and Cl have also changed sites. Around the vacancy, 1 of the surface's own O has changed site. That state's energy includes this, on which the methods can differ much. Its own record lists a doubt.", "r²SCAN+rVV10": 0.86, "HSE06-D3(BJ)": 1.2, "rev-vdW-DF2": 0.63}, {"member": "α-PdCl₂(110)", "note": "[surface] + 2 CH₃CN → [vacancy] + PdCl₂(CH₃CN)₂. In r²SCAN+rVV10 the vacancy can heal by 1.3 eV.", "r²SCAN+rVV10": 2.39, "HSE06-D3(BJ)": 2.81, "rev-vdW-DF2": 1.9, "RPBE": 0.33}, {"member": "δ-ZnCl₂(100)", "note": "[surface] + 2 CH₃CN → [vacancy] + ZnCl₂(CH₃CN)₂. In r²SCAN+rVV10 the vacancy can heal by 0.8 eV.", "r²SCAN+rVV10": 1.33, "HSE06-D3(BJ)": 1.49, "rev-vdW-DF2": 1.25, "RPBE": 0.61, "ωB97M-V": 1.41}]}, {"quantity": "the energy of the whole removal from the bulk crystal, in eV", "methods_and_checks": ["A model of a step in thermal atomic layer etching. Materials and reagents are varied systematically, so this pair needn't be a known or workable etch. Each value is the energy of its equation's right side less the left, so a large positive one is a very unfavourable step. What isn't in square brackets is a gas. Each gas is the one written molecule, though some would condense or form dimers, as those of Al and Ga do strongly. Plane-wave PAW DFT, with no zero-point terms. Learned potentials proposed the structures, r²SCAN+rVV10 converged them, and any other method is a single point on those. RPBE has no dispersion term, so can put a state that dispersion binds, as it does a large adsorbed molecule, far too high. This sort of step hasn't been checked against measurements on surfaces. With two or more ligands on the atom, one search alone can miss a far lower form. "], "members": [{"member": "CoCl₂(10-14)", "note": "[Co's share of the crystal] + 2 CH₃CN → CoCl₂(CH₃CN)₂. It doesn't depend on the face.", "r²SCAN+rVV10": 0.33, "HSE06-D3(BJ)": 0.6, "rev-vdW-DF2": 0.11, "RPBE": -0.52, "ωB97M-V": 0.78}, {"member": "CoCl₂(10-14) with one added CoCl₂ unit", "note": "[Co's share of the crystal] + 2 CH₃CN → CoCl₂(CH₃CN)₂. It doesn't depend on the face.", "r²SCAN+rVV10": 0.33, "HSE06-D3(BJ)": 0.6, "rev-vdW-DF2": 0.11, "RPBE": -0.52, "ωB97M-V": 0.78}, {"member": "CuCl(110)", "note": "One of its states wasn't found as a sound minimum, though it may have one."}, {"member": "CuCl₂(001)", "note": "[Cu's share of the crystal] + 2 CH₃CN → CuCl₂(CH₃CN)₂. It doesn't depend on the face. Its own record lists a doubt.", "r²SCAN+rVV10": 0.56, "HSE06-D3(BJ)": 0.72, "rev-vdW-DF2": 0.48, "RPBE": -0.07}, {"member": "FeCl₂(10-14)", "note": "[Fe's share of the crystal] + 2 CH₃CN → FeCl₂(CH₃CN)₂. It doesn't depend on the face. Its own record lists a doubt.", "r²SCAN+rVV10": 0.21, "rev-vdW-DF2": 0.1}, {"member": "MgCl₂(10-14)", "note": "[Mg's share of the crystal] + 2 CH₃CN → MgCl₂(CH₃CN)₂. It doesn't depend on the face.", "r²SCAN+rVV10": 0.72, "HSE06-D3(BJ)": 0.87, "rev-vdW-DF2": 0.63, "RPBE": 0.07, "ωB97M-V": 0.83}, {"member": "MnCl₂(10-14)", "note": "[Mn's share of the crystal] + 2 CH₃CN → MnCl₂(CH₃CN)₂. It doesn't depend on the face.", "r²SCAN+rVV10": 0.67, "HSE06-D3(BJ)": 0.9, "rev-vdW-DF2": 0.45, "RPBE": -0.16, "ωB97M-V": 0.92}, {"member": "NiCl₂(10-14)", "note": "[Ni's share of the crystal] + 2 CH₃CN → NiCl₂(CH₃CN)₂. In r²SCAN+rVV10 another spin of NiCl₂(CH₃CN)₂ lies within 0.3 eV, which the other methods didn't calculate and may prefer. It doesn't depend on the face.", "r²SCAN+rVV10": 0.83, "HSE06-D3(BJ)": 0.92, "rev-vdW-DF2": 0.71, "RPBE": 0.0, "ωB97M-V": 1.05}, {"member": "α-PdCl₂(110)", "note": "[Pd's share of the crystal] + 2 CH₃CN → PdCl₂(CH₃CN)₂. It doesn't depend on the face.", "r²SCAN+rVV10": 0.1, "HSE06-D3(BJ)": 0.27, "rev-vdW-DF2": -0.03}, {"member": "δ-ZnCl₂(100)", "note": "[Zn's share of the crystal] + 2 CH₃CN → ZnCl₂(CH₃CN)₂. It doesn't depend on the face.", "r²SCAN+rVV10": 0.36, "HSE06-D3(BJ)": 0.49, "rev-vdW-DF2": 0.33, "RPBE": -0.12, "ωB97M-V": 0.45}]}]}